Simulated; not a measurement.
{"property": "nucleation of a metal on a surface: a small cluster, flat against heaped", "metal": "Rh", "atoms": 2, "substrate": "α-cristobalite SiO₂(101) with 2.4 OSiMe₃ and 2.4 OH per nm²", "series": ["Rh clusters on α-cristobalite SiO₂(101) with 2.4 OSiMe₃ and 2.4 OH per nm², by the number of atoms", "Clusters of 2 atoms on α-cristobalite SiO₂(101) with 2.4 OSiMe₃ and 2.4 OH per nm², by the metal", "Clusters of 2 Rh atoms, by the substrate"], "slab": "The slab was cut from the bulk crystal, with two sheets of tetrahedra. Its lowest layers are held at the bulk's places, and their cut bonds are capped with H. Its top was annealed with the learned potential PET-MAD-S 1.6, and r²SCAN+rVV10 then chose among several forms. SiMe₃ took the place of H in half of the silanols. Its cell has 160 atoms. The groups are crowded, and this is one of several ways to place them.", "method": "Plane-wave PAW DFT, with a dipole correction, a 2×2 k-mesh and 0.03 eV of Gaussian smearing, from which the energies are extrapolated to none. r²SCAN+rVV10 (cutoff 570 eV) chose the structures. PBEsol (510 eV) and rev-vdW-DF2 (510 eV) relaxed those again wherever they give a value, with no wider search. All are on r²SCAN+rVV10's lattice. HSE06+D3(BJ) (510 eV) gives single points on r²SCAN+rVV10's structures. In the DFT code each final energy had a search for lower electronic states with collinear spins, which doesn't try every magnetic order. There is no spin–orbit, zero-point or thermal term, and no vibrations were calculated. The free atom is in each method's lowest state, which needn't be the real atom's.", "search": "The learned potentials PET-MAD-S v1.6.0 and PET-OMat-S v1.0.0 (with D3) and a third one relaxed 406 random, grown and altered starts, some of them as deep as the lone adatom, and any that split or came within 4.3 Å of its periodic image was dropped. r²SCAN+rVV10 at 450 eV on a 1×1 k-mesh shifted off Γ began to relax 37 of their low structures, and went on with 13, of which 7 had the full settings. A potential also chose some of the relaxations' steps, but every structure here ends on DFT's own forces (at most 0.06 eV/Å, or 0.08 in the other relaxed methods).", "definitions": "A cluster is heaped if an atom sits on top of others, or stands over 1.2 Å above one and clearly further from the slab, so an upright one counts. Any other is called flat, and can be tilted, puckered or even three-dimensional. Either may be a saddle. One under which a bond of the slab has parted counts apart, as reacted. Reactions, alloying and defects weren't searched for. But for their difference, the energies are of the lower of flat and heaped, and a positive binding is a gain.", "known_errors": "This method missed our own marks against measurements. In r²SCAN+rVV10, dimers' binding on metals had a median error of 47% (0.09 eV; always guessing the measured median gives 34%), too strong in 6 of 14, with the right sign in 10 of 11 changes over 0.1 eV. Lone atoms' binding, nearly all on metals, had a median error of 26% (0.53 eV; always guessing the measured median gives 15%), too strong in 21 of 26, with the right sign in 48 of 62 changes over 0.1 eV. Whether the flat cluster of six is the lower gave the observed wetting in 50 of 59 pairs, and wrongly said 'wets' in 9 and 'does not wet' in 0, while guessing that metals alone are wetted gets 50. No nitride, silica or passivated face was among these. A search of twice the effort from another seed, on 25 random pairs of this sort, ended over 0.1 eV lower for 8 of 129 structures and as much higher for 1 (by at most 1.2 eV, or 11% of that one's binding against free atoms). It found 6 forms that the first hadn't, and missed 3. With a denser mesh (and a metal one layer thicker) or a wider sheet, the binding per atom of 12 clusters of four against free atoms moved by at most 0.09 eV (2%). Heaped less flat moved by at most 0.11 eV (10% of its mean size), but for one case whose new search missed the lowest heap, by 2.0 eV.", "doubts": ["Some of these results are doubtful; see the notes after them."], "energies_eV": {"heaped less flat, for the whole cluster (positive if flat is lower)": {"r²SCAN+rVV10": 0.99, "rev-vdW-DF2": 0.93, "HSE06+D3(BJ)": 0.88}, "binding per atom, against lone adatoms": {"r²SCAN+rVV10": 0.58, "rev-vdW-DF2": 0.72, "HSE06+D3(BJ)": 0.45}, "binding of the last atom, against a lone adatom": {"r²SCAN+rVV10": 1.16, "rev-vdW-DF2": 1.44, "HSE06+D3(BJ)": 0.89}, "energy per atom over the bulk metal": {"r²SCAN+rVV10": 3.45, "rev-vdW-DF2": 3.49}, "binding per atom, against free atoms": {"r²SCAN+rVV10": 2.34, "rev-vdW-DF2": 2.62, "HSE06+D3(BJ)": 1.94}}, "agreement_on_the_sign": {"heaped less flat, for the whole cluster (positive if flat is lower)": "all 3 methods agree", "binding per atom, against lone adatoms": "all 3 methods agree"}, "changes_of_form": ["In PBEsol the flat cluster reacted with the surface.", "In PBEsol the heaped cluster became flat."], "reacted_over_the_lowest_intact_in_r²SCAN+rVV10_eV": -1.62, "structures_in_r²SCAN+rVV10": {"surface_cell_ang": [[12.86, 0.0], [-2.05, 12.69]], "flat": {"shape": "a line", "raised_atoms": 0, "distances_between_neighbours_ang": [2.55], "each_atom's_nearest_in_the_slab_ang": ["H 1.67, O 2.07, C 2.25", "H 1.72, H 1.95, O 2.10, C 2.34"], "heights_over_the_clean_slab's_highest_atom_but_H_ang": [-3.04, -2.28], "largest_move_of_a_slab_atom_but_H_ang": 0.81, "bader_charge_e": 0.13, "atoms'_Hirshfeld_moments_muB": [0.0, 0.0], "moment_of_the_cell_muB": 0.0, "highest_filled_and_lowest_empty_level_on_the_mesh_from_the_vacuum_eV": [-3.58, -1.99], "binding_within_the_cluster_lifted_off_and_frozen_eV": 2.09, "binding_of_that_frozen_cluster_to_the_slab_eV": 2.59, "distance_to_its_periodic_image_ang": 10.5, "atoms_from_its_middle_ang": ["Rh 1.20 -0.19 -0.38", "Rh -1.20 0.19 0.38"], "nearest_slab_atoms_ang": ["H 1.04 -0.22 1.28", "H -1.57 -1.49 0.28", "H -3.15 0.18 0.47", "O 0.52 -0.43 -2.32", "O -0.97 2.07 -0.53", "C 2.12 0.20 1.63", "C -1.17 -1.96 1.28", "Si -0.38 0.98 -1.78", "H -1.28 -1.39 2.21", "O 3.28 -1.41 -0.80", "C -3.59 0.35 1.49", "H 2.88 -0.58 1.63", "H -1.80 2.53 -0.75", "H -0.13 -2.24 1.14", "H -3.26 -0.41 2.19", "H -3.32 1.34 1.86", "H 4.08 -1.01 -0.46", "Si 0.40 -1.99 -2.71", "Si 2.67 1.95 1.31", "H 1.74 0.25 2.67", "O -1.78 0.68 -2.66", "O 3.45 2.10 -0.14", "O 0.40 2.04 -2.79"]}, "heaped": {"shape": "a line", "raised_atoms": 1, "distances_between_neighbours_ang": [2.21], "each_atom's_nearest_in_the_slab_ang": ["H 2.52, H 2.75", "O 2.32, H 2.54, H 2.55"], "heights_over_the_clean_slab's_highest_atom_but_H_ang": [-0.36, -1.97], "largest_move_of_a_slab_atom_but_H_ang": 0.33, "bader_charge_e": 0.12, "atoms'_Hirshfeld_moments_muB": [2.1, 1.8], "moment_of_the_cell_muB": 4.0, "highest_filled_and_lowest_empty_level_on_the_mesh_from_the_vacuum_eV": [-4.31, -3.65], "binding_within_the_cluster_lifted_off_and_frozen_eV": 2.49, "binding_of_that_frozen_cluster_to_the_slab_eV": 1.2, "distance_to_its_periodic_image_ang": 11.6, "atoms_from_its_middle_ang": ["Rh 0.38 -0.65 0.81", "Rh -0.38 0.65 -0.81"], "nearest_slab_atoms_ang": ["O -1.41 2.22 -2.17", "H 0.28 -3.05 0.04", "H -0.11 2.92 0.30", "H 1.72 -0.56 -1.60", "O -0.58 0.31 -3.60", "H -2.20 -2.14 0.92", "H -1.71 3.11 -1.93", "H 2.38 1.57 1.16", "Si -1.38 1.71 -3.74"]}, "reacted": {"shape": "a line", "distances_between_neighbours_ang": [2.53], "each_atom's_nearest_in_the_slab_ang": ["H 1.55, C 1.97", "H 1.85, C 1.94"], "heights_over_the_clean_slab's_highest_atom_but_H_ang": [-1.14, -1.16], "slab_bonds_parted": {"C–H": 1, "C–Si": 1}, "largest_move_of_a_slab_atom_but_H_ang": 2.81, "bader_charge_e": -0.12, "atoms'_Hirshfeld_moments_muB": [0.0, 0.0], "moment_of_the_cell_muB": 0.0, "highest_filled_and_lowest_empty_level_on_the_mesh_from_the_vacuum_eV": [-4.43, -2.18], "distance_to_its_periodic_image_ang": 11.0, "atoms_from_its_middle_ang": ["Rh 0.95 -0.84 0.01", "Rh -0.95 0.84 -0.01"], "nearest_slab_atoms_ang": ["H 1.56 0.35 -0.78", "H -2.53 1.56 0.63", "C 0.35 0.45 1.37", "H 2.63 -1.94 0.30", "H 0.45 -2.40 1.25", "H 1.61 -2.44 -1.19", "H -2.43 1.91 -1.23", "Si -1.59 -1.32 -0.10", "C -2.78 2.25 -0.24", "C 2.59 -2.51 -0.66", "H 0.96 1.35 1.55", "C -0.65 -2.48 1.09", "H 0.04 -0.03 2.31", "H -2.37 3.25 -0.07", "H 3.13 0.40 -1.61", "H 3.36 -2.10 -1.32", "O -1.55 -2.10 -1.60", "H 3.03 1.64 0.26", "H -1.07 -2.34 2.09", "H -0.82 -3.51 0.77", "O 0.09 -0.85 -3.24"]}}, "states_in_HSE06+D3(BJ)": {"flat": {"moment_of_the_cell_muB": 0.0, "highest_filled_and_lowest_empty_level_on_the_mesh_from_the_vacuum_eV": [-4.32, -1.3]}, "heaped": {"moment_of_the_cell_muB": 4.0, "highest_filled_and_lowest_empty_level_on_the_mesh_from_the_vacuum_eV": [-4.35, -2.75]}, "clean slab": {"band_edges_from_the_vacuum_on_a_2x2_mesh_through_Gamma_eV": [-7.51, -0.78]}, "D3's_part_of_heaped_less_flat_which_can_jump_with_coordination_eV": 0.26}, "lone_adatom": {"binding_against_the_free_atom_eV": {"r²SCAN+rVV10": 1.76, "PBEsol": 2.56, "rev-vdW-DF2": 1.9, "HSE06+D3(BJ)": 1.49}, "in_r²SCAN+rVV10": {"each_atom's_nearest_in_the_slab_ang": ["H 1.83, H 2.07, O 2.20, C 2.26, Si 2.35, C 2.44"], "heights_over_the_clean_slab's_highest_atom_but_H_ang": [-1.98], "largest_move_of_a_slab_atom_but_H_ang": 0.59, "bader_charge_e": 0.02, "atoms'_Hirshfeld_moments_muB": [0.8], "moment_of_the_cell_muB": 1.0, "highest_filled_and_lowest_empty_level_on_the_mesh_from_the_vacuum_eV": [-3.97, -2.27]}}, "free_atom's_unpaired_electrons": {"r²SCAN+rVV10": 3.0, "PBEsol": 3.0, "rev-vdW-DF2": 3.0, "HSE06+D3(BJ)": 3.0}, "bulk_metal_cohesive_energy_eV": {"r²SCAN+rVV10": 5.79, "PBEsol": 6.67, "rev-vdW-DF2": 6.11}, "clean_slab_in_r²SCAN+rVV10": {"band_edges_from_the_vacuum_on_a_2x2_mesh_through_Gamma_eV": [-6.86, -0.93]}, "notes_on_the_results": {"doubts": ["The lone adatom lies 2.0 Å below the slab's highest atom but H, and so in the surface or a hollow of it.", "Under the flat cluster, a slab atom over 4.5 Å away moved by 0.5 Å, so its energy may include a change of the surface itself.", "An atom of the flat cluster lies 3.0 Å below the slab's highest atom but H, and so in the surface or a hollow of it.", "An atom of the heaped cluster lies 2.0 Å below the slab's highest atom but H, and so in the surface or a hollow of it.", "The flat cluster lies down in the surface or beneath it, and the heaped one higher, so heaped less flat compares two places, and isn't a preference of shape.", "With 1 and 2 Rh a reacted structure lies lower in r²SCAN+rVV10, so the intact ones that the energies use are only metastable."]}, "run_times": ["relaxations with a learned potential, and not DFT, 6 runs (161 to 162 atoms): 1 to 24 s each on one shared H100.", "search for a cluster's structures on the learned potential PET-MAD-S v1.6.0, 2 runs (161 to 162 atoms): 816 to 1,630 s each on 8 vCPUs (AMD EPYC).", "search for a cluster's structures on the learned potential PET-OMat-S v1.0.0, 2 runs (161 to 162 atoms): 1,047 to 1,653 s each on 8 vCPUs (AMD EPYC).", "r²SCAN+rVV10 points of a first look at a cluster, in the DFT code, 19 runs (161 to 162 atoms): 166 to 846 s each on 8 vCPUs (AMD EPYC, Intel Xeon).", "r²SCAN+rVV10 points of a first look at a cluster (first steps chosen on PET-MAD-S v1.6.0, corrected to them), in the DFT code, 11 runs (161 to 162 atoms): 173 to 1,062 s each on 8 vCPUs (AMD EPYC, Intel Xeon).", "r²SCAN+rVV10 points of a first look at a cluster (first steps chosen on PET-OMat-S v1.0.0, corrected to them), in the DFT code, 8 runs (161 to 162 atoms): 169 to 825 s each on 8 vCPUs (AMD EPYC).", "r²SCAN+rVV10 points that relax a cluster, in the DFT code, 6 runs (161 to 162 atoms): 125 to 530 s each on 8 vCPUs (AMD EPYC, Intel Xeon).", "r²SCAN+rVV10 points that relax a cluster (first steps chosen on PET-MAD-S v1.6.0, corrected to them), in the DFT code, 5 runs (161 to 162 atoms): 90 to 417 s each on 8 vCPUs (AMD EPYC, Intel Xeon).", "r²SCAN+rVV10 points that relax a cluster (first steps chosen on PET-OMat-S v1.0.0, corrected to them), in the DFT code, 5 runs (161 to 162 atoms): 293 to 1,188 s each on 8 vCPUs (AMD EPYC, Intel Xeon).", "r²SCAN+rVV10 points that relax a cluster, with the search for lower states (first steps chosen on PET-OMat-S v1.0.0, corrected to them), in the DFT code, 2 runs (162 atoms): 661 to 1,642 s each on 16 vCPUs (AMD EPYC, Intel Xeon).", "r²SCAN+rVV10 points that relax a cluster, with the search for lower states, in the DFT code, 4 runs (161 to 162 atoms): 407 to 1,351 s each on 16 vCPUs (AMD EPYC, Intel Xeon).", "r²SCAN+rVV10 points that relax a cluster, with the search for lower states (first steps chosen on PET-MAD-S v1.6.0, corrected to them), in the DFT code, 2 runs (162 atoms): 366 to 479 s each on 16 vCPUs (AMD EPYC).", "search for a cluster's structures at the lone adatom's depth, on the learned potential PET-MAD-S v1.6.0, 3 runs (162 atoms): 353 to 415 s each on 16 vCPUs (AMD EPYC, Intel Xeon).", "search for a cluster's structures at the lone adatom's depth, on the learned potential PET-OMat-S v1.0.0, 3 runs (162 atoms): 285 to 409 s each on 16 vCPUs (AMD EPYC, Intel Xeon).", "r²SCAN+rVV10 points of a first look at a cluster (first steps chosen on PET-MAD-S v1.6.0, corrected to them), in the DFT code, 4 runs (162 atoms): 25 to 33 s each on one H100.", "r²SCAN+rVV10 points of a first look at a cluster (first steps chosen on PET-OMat-S v1.0.0, corrected to them), in the DFT code, 5 runs (162 atoms): 23 to 36 s each on one H100.", "r²SCAN+rVV10 points that relax a cluster (first steps chosen on PET-OMat-S v1.0.0, corrected to them), in the DFT code (162 atoms): 29 s on one H100.", "r²SCAN+rVV10 points that relax a cluster, with the search for lower states (first steps chosen on PET-OMat-S v1.0.0, corrected to them), in the DFT code (162 atoms): 51 s on one H100.", "r²SCAN+rVV10 points that relax a cluster (first steps chosen on PET-MAD-S v1.6.0, corrected to them), in the DFT code (162 atoms): 26 s on one H100.", "PBEsol points that relax a cluster, with the search for lower states (first steps chosen on PET-OMat-S v1.0.0, corrected to them), in the DFT code (162 atoms): 45 s on one H100.", "rev-vdW-DF2 points that relax a cluster, with the search for lower states (first steps chosen on PET-OMat-S v1.0.0, corrected to them), in the DFT code (162 atoms): 46 s on one H100.", "HSE06+D3(BJ) single point of a cluster on its slab, with the search for lower states, in the DFT code (162 atoms): 94 s on one H100.", "r²SCAN+rVV10 single points of a cluster lifted off its slab, with the search for lower states, in the DFT code (2 atoms): 29 s on one H100.", "PBEsol points that relax a cluster, with the search for lower states, in the DFT code, 3 runs (161 to 162 atoms): 220 to 847 s each on 16 vCPUs (AMD EPYC, Intel Xeon).", "rev-vdW-DF2 points that relax a cluster, with the search for lower states, in the DFT code, 2 runs (161 to 162 atoms): 404 to 518 s each on 16 vCPUs (AMD EPYC).", "HSE06+D3(BJ) single point of a cluster on its slab, with the search for lower states, in the DFT code, 2 runs (161 to 162 atoms): 52 to 268 s each on one H200.", "r²SCAN+rVV10 single points of a cluster lifted off its slab, with the search for lower states, in the DFT code (2 atoms): 115 s on 8 vCPUs (AMD EPYC).", "r²SCAN+rVV10 relaxation of a clean slab (160 atoms): 491 s on 16 vCPUs (Intel Xeon).", "test of whether clusters break a slab's bonds, on the learned potential PET-MAD-S v1.6.0 (164 atoms): 506 s on 4 vCPUs (AMD EPYC).", "test of whether clusters break a slab's bonds, on the learned potential PET-OMat-S v1.0.0 (164 atoms): 551 s on 4 vCPUs (AMD EPYC).", "drawing of a cluster's random starts, 14 runs (161 to 166 atoms): 1 to 2 s each on 4 vCPUs (AMD EPYC, Intel Xeon).", "PBEsol relaxation of a clean slab, 2 runs (160 atoms): 266 to 339 s each on 16 vCPUs (Intel Xeon).", "rev-vdW-DF2 relaxation of a clean slab, 2 runs (160 atoms): 228 to 1,029 s each on 16 vCPUs (AMD EPYC, Intel Xeon).", "r²SCAN+rVV10 single point of a clean slab, with the search for lower states, in the DFT code (160 atoms): 132 s on 16 vCPUs (AMD EPYC).", "r²SCAN+rVV10 states of a free atom in the DFT code (1 atoms): 56 s on 8 vCPUs (AMD EPYC).", "r²SCAN+rVV10 relaxation of a bulk metal in the DFT code (1 atoms): 12 s on 8 vCPUs (AMD EPYC).", "r²SCAN+rVV10 single point of a clean slab, for its band edges, in the DFT code (160 atoms): 9 s on one H200.", "PBEsol single point of a clean slab, with the search for lower states, in the DFT code (160 atoms): 150 s on 16 vCPUs (AMD EPYC).", "PBEsol states of a free atom in the DFT code (1 atoms): 18 s on 8 vCPUs (AMD EPYC).", "PBEsol relaxation of a bulk metal in the DFT code (1 atoms): 8 s on 8 vCPUs (AMD EPYC).", "rev-vdW-DF2 single point of a clean slab, with the search for lower states, in the DFT code (160 atoms): 121 s on 16 vCPUs (AMD EPYC).", "rev-vdW-DF2 states of a free atom in the DFT code (1 atoms): 38 s on 8 vCPUs (AMD EPYC).", "rev-vdW-DF2 relaxation of a bulk metal in the DFT code (1 atoms): 8 s on 8 vCPUs (AMD EPYC).", "HSE06+D3(BJ) single point of a clean slab, with the search for lower states, in the DFT code (160 atoms): 59 s on one H200.", "HSE06+D3(BJ) states of a free atom in the DFT code (1 atoms): 57 s on 8 vCPUs (AMD EPYC).", "HSE06+D3(BJ) single point of a clean slab, for its band edges, in the DFT code (160 atoms): 12 s on one H200."]}